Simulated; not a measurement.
{"formula": "NbZn3Al3", "space_group": "R-3m", "property": "Bader charges", "method": {"name": "r²SCAN, with Bader's analysis of the density", "program": "our DFT code", "known_error": "In our tests on over 100 crystals, our DFT code's and VASP's mean charges of an element differed by 0.01 e in the median, and by about 0.3 e at most, in perchlorates, where our DFT code's match a calculation with all the electrons."}, "notes": ["A Bader charge is not an oxidation state: in a salt it's usually smaller, and in an alloy it also counts how the atoms share the space.", "Our own script averages the atoms' charges, and gives any maximum of the density on a bond between two like atoms of a non-metal or metalloid to those atoms.", "Electrons between the atoms, as in an electride, count as an atom's unless the density has a maximum there."], "values": {"mean_charges_e": {"Nb": 0.18, "Zn": -0.31, "Al": 0.25}, "mean_basin_volumes_Å3": {"Nb": 17.6, "Zn": 17.5, "Al": 16.0}}, "structure": {"cell": {"a": 5.465, "c": 13.712}, "sites": [["Nb", "3a", 0, 0, 0], ["Zn", "9d", 0.5, 0, 0.5], ["Al", "9e", 0.5, 0, 0]], "relaxed_in": "r²SCAN", "starting_structure": "a guess, made by putting other elements into another crystal's structure, and relaxing or resizing it with learned potentials"}, "ground_state": {"method": "r²SCAN", "program": "our DFT code", "energy_above_hull_meV_per_atom": 74, "magnetic_order": "none"}, "run_times": {"this_property": ["Our DFT code, r²SCAN single point with Bader charges (7 atoms, 9×9×9 k-mesh): 17 s on 4 vCPUs (Intel Xeon)."]}}